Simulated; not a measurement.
{"material": "C2/m NbSb₂(20-1) on F-43m GaSb(110)", "family": "metals on semiconductors and insulators", "design": {"substrate": "GaSb", "film": "NbSb2", "fit": 1}, "method": "One abrupt interface between two stoichiometric slabs in vacuum, at 0 K, with the film strained to the substrate. Indices are on the axes of each space group's standard setting. Each crystal was relaxed beforehand in r²SCAN+rVV10 in VASP. The learned potential PET-MAD ranked its faces and endings, and with D3 chose the arrangement, and but for magnetic metals and some other magnets set the film's thinning and inner displacements and each slab's far face, which DFT holds as they are. r²SCAN+rVV10 in our DFT code (PAW, 480 eV, dipole correction) relaxed up to 6 Å on each side of the interface, and the same atoms of each slab alone, for up to three pairs of endings. The values are those of the pair with the highest work of separation less the cost of its two cuts, which is the potential's less what the bare slabs gain in DFT. Band edges are those of the unstrained bulk crystals in HSE06, plus any spin–orbit shift from r²SCAN in VASP, lined up by the atoms' potentials in each slab's middle, and followed to the interface along any field there.", "check_against_measurements": {"summary": "The barriers were compared with published measurements on 249 pairs, whatever face was measured and with a pair's two barriers related by its measured gap, and were 0.45 eV off for electrons and 0.53 for holes (root mean square), with the largest misses on wide gaps. Their differences between two substrates under one metal beat predicting none, though for electrons only narrowly without the gaps of over 5 eV, but those between two metals on one substrate didn't: they were 0.44 eV off against 0.38, though 70% of those measured at 0.2 eV or more had the right sign. The works were compared with those of 62 pairs, mostly from liquid drops on ceramics or glass and then raised by 28% (the median by which the solid metals' calculated surface energies exceed their liquids' measured surface tensions), and were 0.76 J/m² too high on average, most of all on nitrides, SiC and diamond, and their differences were worse than predicting none (1.04 against 0.54 J/m²). The dipole is unchecked. Where two metals' barriers were calculated to differ by 0.65 eV or more, the measured difference was typically a third of that, so a ranking of metals is the calculation's, and may not hold in real contacts. The 25 electron barriers that were calculated at 0.6 eV or less, with 1.5 eV or more for holes, were 0.5 eV too low on average. About a fifth of the library was added after this comparison: most of its magnets, ordered alloys and semimetals, every crystal of over 24 atoms, and those with Pr, Nd or a noble gas. Eleven electron barriers with those metals, seven of them Cr's, were then 0.77 eV off, or 0.43 without Cr on BN, which was 2.2 eV too low. Three more were stopped unfinished.", "properties": {"electron barrier": {"bar": "missed, with an error in a change of substrate of 0.63 eV, against a bar of 0.40 and 1.31 for predicting no change", "least_change_taken_as_resolved": "0.65 eV"}, "hole barrier": {"bar": "missed, with an error in a change of substrate of 0.80 eV, against a bar of 0.40 and 1.71 for predicting no change", "least_change_taken_as_resolved": "0.8 eV"}}, "failed": {"a barrier's change between two metals on one substrate": "an error of 0.44 eV, against a bar of 0.40 and 0.38 for predicting no change", "work of separation": "an error in a change of 1.04 J/m², against a bar of 0.45 and 0.54 for predicting no change"}}, "known_limit": "Against measurements of liquid metals on crystals with a gap, this method's works of separation did worse than predicting no change. They are those of ideal, clean faces, and can be many times the measured ones, above all on diamond, SiC and nitrides. Our DFT code often warns that a k-mesh, which is shifted off Γ, lacks the crystal's symmetry. For 107 bulk crystals with that warning, the HSE06 gaps were within 0.1 eV of VASP's. Its effect on the slabs is untested.", "warnings": ["Nothing tests how far the two crystals would react in time, or whether this interface could be grown. Other faces, endings or oxygen contents can give very different values."], "caution": "Some of these results are doubtful; see the notes after them.", "substrate": {"formula": "GaSb", "space_group": "F-43m", "lattice_lengths_A": [6.11, 6.11, 6.11], "face": "(110)", "cells_in_the_ending": 1, "outer_planes_before_relaxing": "GaSb, GaSb at 2.2 Å", "on_the_relaxed_bare_face": "each element's outermost atom lies at a depth of 0.0 Å for Sb and 0.8 Å for Ga", "hse06_gap_eV": 0.61, "r2scan_rvv10_gap_without_spin_orbit_coupling_eV": 0.49, "spin_orbit_coupling_included": true, "bare_ionisation_energy_eV": 4.57, "bare_electron_affinity_eV": 3.95}, "film": {"formula": "NbSb2", "space_group": "C2/m", "lattice_lengths_A": [10.262, 3.658, 8.371], "face": "(20-1)", "cells_in_the_ending": 1, "outer_planes_before_relaxing": "Sb, Sb at 0.3 Å, Nb at 1.0 Å, Nb at 2.1 Å", "on_the_relaxed_bare_face": "each element's outermost atom lies at a depth of 0.0 Å for Sb and 1.0 Å for Nb", "note": "The lattice lengths are the unstrained crystal's, and the bare levels the strained film's.", "bare_work_function_eV": 4.85}, "fit": "5 cells of NbSb₂(20-1) on 5 of GaSb(110), with [1-12] along [1-1-2], in 132.0 Å² and 200 atoms; the film is strained by +1.0% and −2.2% in the plane and +0.6% along its normal", "values": {"electron_barrier_eV": 0.52, "hole_barrier_eV": 0.09, "work_of_separation_J_per_m2": 0.75, "shortest_distance_across_A": 2.67, "interface_dipole_eV": 0.37}, "standard_errors": {}, "definitions": {"electron_barrier_eV": "The substrate's conduction edge less the Fermi level.", "hole_barrier_eV": "The Fermi level less the substrate's valence edge.", "work_of_separation_J_per_m2": "The energy to part the interface into two relaxed slabs, with the film still strained.", "shortest_distance_across_A": "The shortest distance between an atom of the substrate and one of the film.", "interface_dipole_eV": "How far joining raises the film's levels against the substrate's, from where a common vacuum level puts them."}, "search": ["the learned potential PET-MAD, with D3's dispersion, relaxed 32 placings, and has a work of separation of 0.87 J/m² for this one", "GaSb ends, before relaxing and in one cell of its face, in GaSb, GaSb at 2.2 Å", "NbSb₂ ends, before relaxing and in one cell of its face, in Sb, Sb at 0.3 Å, Nb at 1.0 Å, Nb at 2.1 Å"], "other_endings": [], "bonding": "shortest distance across 2.67 Å (Sb–Ga, the film's atom first); contacts within 1.17 times their covalent radii and 0.7 Å of both atoms' shortest: Sb–Ga 3.8 per nm² at 2.67–3.05 Å, Nb–Ga 0.8 per nm² at 2.79 Å, Sb–Sb 3.0 per nm² at 2.80–3.25 Å, Nb–Sb 1.5 per nm² at 3.01–3.15 Å", "structure": {"cell_A": [[4.32, 6.11, 0.0], [-12.961, 12.219, 0.0], [0.0, 0.0, 50.4]], "symbols": "Ga Sb Ga Sb Ga Sb Ga Sb Ga Sb Ga Sb Ga Sb Ga Sb Ga Sb Ga Sb Ga Sb Ga Sb Ga Sb Ga Sb Ga Sb Ga Sb Ga Sb Ga Sb Ga Sb Ga Sb Ga Sb Ga Sb Ga Sb Ga Sb Ga Sb Ga Sb Ga Sb Ga Sb Ga Sb Ga Sb Ga Sb Ga Sb Ga Sb Ga Sb Ga Sb Ga Sb Ga Sb Ga Sb Ga Sb Ga Sb Ga Sb Ga Sb Ga Sb Ga Sb Ga Sb Ga Sb Ga Sb Ga Sb Ga Sb Ga Sb Ga Sb Ga Sb Ga Sb Ga Sb Ga Sb Sb Sb Nb Nb Sb Sb Sb Sb Nb Nb Sb Sb Sb Sb Nb Nb Sb Sb Sb Sb Nb Nb Sb Sb Sb Sb Nb Nb Sb Sb Sb Sb Nb Nb Sb Sb Sb Sb Nb Nb Sb Sb Sb Sb Nb Nb Sb Sb Sb Sb Nb Nb Sb Sb Sb Sb Nb Nb Sb Sb Sb Sb Nb Nb Sb Sb Sb Sb Nb Nb Sb Sb Sb Sb Nb Nb Sb Sb Sb Sb Nb Nb Sb Sb Sb Sb Nb Nb Sb Sb", "substrate_atoms": 110, "positions_from_the_learned_potential_A": [[-4.33, 12.68, 7.34], [-6.49, 13.96, 6.56], [-6.48, 15.25, 8.9], [-8.64, 10.68, 9.03], [-8.64, 12.23, 11.17], [-6.48, 13.77, 11.13], [-6.48, 15.27, 13.32], [-8.64, 16.8, 13.32], [-8.64, 12.22, 15.48], [-6.48, 13.75, 15.48], [-6.48, 15.27, 17.64], [-8.64, 16.8, 17.64], [-8.64, 12.22, 19.8], [-6.48, 13.75, 19.8], [-6.48, 15.27, 21.96], [-8.64, 16.8, 21.96], [-8.64, 12.2, 24.19], [-6.5, 13.76, 24.13], [-6.45, 15.39, 26.24], [-8.71, 16.76, 26.29], [-8.67, 12.25, 28.77], [-6.37, 13.54, 28.08], [-0.01, 6.57, 7.34], [-2.17, 7.85, 6.56], [-2.16, 9.14, 8.9], [-4.32, 4.57, 9.03], [-4.32, 6.12, 11.17], [-2.16, 7.66, 11.13], [-2.16, 9.16, 13.32], [-4.32, 10.69, 13.32], [-4.32, 6.11, 15.48], [-2.16, 7.64, 15.48], [-2.16, 9.16, 17.64], [-4.32, 10.69, 17.64], [-4.32, 6.11, 19.8], [-2.16, 7.64, 19.8], [-2.16, 9.16, 21.96], [-4.32, 10.69, 21.96], [-4.35, 6.17, 24.04], [-2.15, 7.61, 24.06], [-2.13, 9.19, 26.14], [-4.33, 10.59, 26.3], [-4.12, 6.07, 28.15], [-2.11, 7.75, 28.32], [-4.33, 6.57, 7.34], [-6.49, 7.85, 6.56], [-6.48, 9.14, 8.9], [-4.32, 10.68, 9.03], [-4.32, 12.23, 11.17], [-6.48, 7.66, 11.13], [-6.48, 9.16, 13.32], [-8.64, 10.69, 13.32], [-4.32, 12.22, 15.48], [-6.48, 7.64, 15.48], [-6.48, 9.16, 17.64], [-8.64, 10.69, 17.64], [-4.32, 12.22, 19.8], [-6.48, 7.64, 19.8], [-6.48, 9.16, 21.96], [-8.64, 10.69, 21.96], [-4.36, 12.19, 24.16], [-6.54, 7.64, 24.12], [-6.53, 9.17, 26.28], [-8.63, 10.76, 26.46], [-4.41, 11.75, 28.72], [-6.49, 7.22, 28.09], [-8.65, 12.68, 7.34], [-10.81, 13.96, 6.56], [-10.8, 15.25, 8.9], [-8.64, 16.79, 9.03], [0.0, 0.01, 11.17], [-10.8, 13.77, 11.13], [2.16, 3.05, 13.32], [-0.0, 4.58, 13.32], [0.0, 0.0, 15.48], [-10.8, 13.75, 15.48], [2.16, 3.05, 17.64], [-0.0, 4.58, 17.64], [0.0, 0.0, 19.8], [-10.8, 13.75, 19.8], [2.16, 3.05, 21.96], [-0.0, 4.58, 21.96], [-8.62, 18.29, 24.13], [-10.81, 13.74, 24.16], [2.09, 3.04, 26.34], [0.03, 4.67, 26.25], [-0.21, 0.2, 28.21], [-10.95, 13.77, 28.54], [-0.01, 0.46, 7.34], [2.15, 7.85, 6.56], [-2.16, 3.03, 8.9], [0.0, 4.57, 9.03], [0.0, 6.12, 11.17], [2.16, 7.66, 11.13], [-2.16, 3.05, 13.32], [-4.32, 4.58, 13.32], [-0.0, 6.11, 15.48], [2.16, 7.64, 15.48], [-2.16, 3.05, 17.64], [-4.32, 4.58, 17.64], [-0.0, 6.11, 19.8], [2.16, 7.64, 19.8], [-2.16, 3.05, 21.96], [-4.32, 4.58, 21.96], [0.03, 6.13, 24.08], [2.21, 7.62, 24.09], [-2.09, 3.12, 26.16], [-4.26, 4.53, 26.08], [0.15, 6.14, 28.46], [2.07, 8.02, 28.5], [-9.05, 15.32, 43.84], [-11.91, 13.04, 43.58], [-10.93, 10.45, 42.77], [1.87, 2.91, 41.65], [-10.08, 12.58, 41.1], [-8.64, 16.44, 40.71], [-7.57, 14.06, 38.74], [-10.43, 11.81, 38.42], [-8.57, 16.59, 37.78], [-9.6, 13.9, 36.61], [-12.06, 12.58, 35.98], [-7.15, 15.21, 35.65], [-9.52, 14.05, 33.66], [-12.38, 11.83, 33.3], [-7.07, 15.38, 32.76], [-11.52, 13.94, 31.5], [-10.57, 11.34, 30.83], [-9.04, 15.18, 30.62], [-5.6, 14.1, 43.84], [-8.45, 11.81, 43.58], [-7.47, 9.23, 42.77], [-7.63, 13.91, 41.65], [-6.62, 11.36, 41.1], [-9.5, 9.11, 40.71], [-4.11, 12.84, 38.74], [-6.98, 10.58, 38.42], [-9.43, 9.26, 37.78], [-6.15, 12.68, 36.61], [-8.6, 11.36, 35.98], [-8.01, 7.88, 35.65], [-6.07, 12.81, 33.68], [-8.94, 10.6, 33.31], [-7.96, 8.07, 32.74], [-8.11, 12.66, 31.6], [-7.07, 10.16, 30.7], [-5.67, 13.97, 30.74], [-6.46, 6.77, 43.84], [-5.0, 10.59, 43.58], [-4.02, 8.01, 42.77], [-4.18, 12.69, 41.65], [-3.17, 10.14, 41.1], [-6.05, 7.89, 40.71], [-4.97, 5.51, 38.74], [-3.52, 9.36, 38.42], [-5.98, 8.04, 37.78], [-2.69, 11.45, 36.61], [-5.15, 10.13, 35.98], [-4.56, 6.65, 35.65], [-2.66, 11.63, 33.73], [-5.49, 9.36, 33.27], [-4.45, 6.79, 32.72], [-4.64, 11.42, 31.51], [-3.62, 8.88, 30.77], [-6.53, 6.65, 30.83], [-3.0, 5.54, 43.84], [-1.54, 9.37, 43.58], [-0.56, 6.79, 42.77], [-5.04, 5.36, 41.65], [0.29, 8.92, 41.1], [-2.59, 6.66, 40.71], [-1.52, 4.29, 38.74], [-0.06, 8.14, 38.42], [-2.52, 6.82, 37.78], [-3.55, 4.12, 36.61], [-1.69, 8.91, 35.98], [-1.1, 5.43, 35.65], [-3.48, 4.24, 33.66], [-2.08, 8.11, 33.37], [-1.1, 5.56, 32.7], [-1.28, 10.24, 31.73], [-0.28, 7.71, 30.98], [-3.26, 5.18, 30.55], [0.45, 4.32, 43.84], [1.92, 8.15, 43.58], [2.9, 5.57, 42.77], [-1.58, 4.14, 41.65], [-0.58, 1.59, 41.1], [0.87, 5.44, 40.71], [1.94, 3.07, 38.74], [3.39, 6.92, 38.42], [0.94, 5.6, 37.78], [-0.1, 2.9, 36.61], [1.77, 7.69, 35.98], [2.36, 4.21, 35.65], [-0.04, 3.05, 33.61], [1.42, 6.88, 33.31], [2.44, 4.35, 32.69], [-2.04, 2.8, 31.44], [3.37, 6.32, 30.81], [0.32, 4.24, 30.53]], "relaxed_positions_A": [[-4.33, 12.68, 7.34], [-6.49, 13.96, 6.56], [-6.48, 15.25, 8.9], [-8.64, 10.68, 9.03], [-8.64, 12.23, 11.17], [-6.48, 13.77, 11.13], [-6.48, 15.27, 13.32], [-8.64, 16.8, 13.32], [-8.64, 12.22, 15.48], [-6.48, 13.75, 15.48], [-6.48, 15.27, 17.64], [-8.64, 16.8, 17.64], [-8.64, 12.22, 19.8], [-6.48, 13.75, 19.8], [-6.48, 15.27, 21.96], [-8.64, 16.8, 21.96], [-8.7, 12.17, 24.18], [-6.55, 13.74, 24.14], [-6.62, 15.25, 26.33], [-8.76, 16.78, 26.3], [-9.04, 12.16, 28.49], [-6.58, 13.38, 28.24], [-0.01, 6.57, 7.34], [-2.17, 7.85, 6.56], [-2.16, 9.14, 8.9], [-4.32, 4.57, 9.03], [-4.32, 6.12, 11.17], [-2.16, 7.66, 11.13], [-2.16, 9.16, 13.32], [-4.32, 10.69, 13.32], [-4.32, 6.11, 15.48], [-2.16, 7.64, 15.48], [-2.16, 9.16, 17.64], [-4.32, 10.69, 17.64], [-4.32, 6.11, 19.8], [-2.16, 7.64, 19.8], [-2.16, 9.16, 21.96], [-4.32, 10.69, 21.96], [-4.38, 6.19, 24.03], [-2.17, 7.63, 24.07], [-2.17, 9.24, 26.13], [-4.39, 10.61, 26.31], [-4.1, 6.05, 28.14], [-2.13, 7.77, 28.31], [-4.33, 6.57, 7.34], [-6.49, 7.85, 6.56], [-6.48, 9.14, 8.9], [-4.32, 10.68, 9.03], [-4.32, 12.23, 11.17], [-6.48, 7.66, 11.13], [-6.48, 9.16, 13.32], [-8.64, 10.69, 13.32], [-4.32, 12.22, 15.48], [-6.48, 7.64, 15.48], [-6.48, 9.16, 17.64], [-8.64, 10.69, 17.64], [-4.32, 12.22, 19.8], [-6.48, 7.64, 19.8], [-6.48, 9.16, 21.96], [-8.64, 10.69, 21.96], [-4.4, 12.19, 24.16], [-6.57, 7.64, 24.11], [-6.52, 9.11, 26.31], [-8.72, 10.6, 26.37], [-4.44, 11.67, 28.76], [-6.52, 7.14, 28.08], [-8.65, 12.68, 7.34], [-10.81, 13.96, 6.56], [-10.8, 15.25, 8.9], [-8.64, 16.79, 9.03], [0.0, 0.01, 11.17], [-10.8, 13.77, 11.13], [2.16, 3.05, 13.32], [0.0, 4.58, 13.32], [0.0, 0.0, 15.48], [-10.8, 13.75, 15.48], [2.16, 3.05, 17.64], [0.0, 4.58, 17.64], [0.0, 0.0, 19.8], [-10.8, 13.75, 19.8], [2.16, 3.05, 21.96], [0.0, 4.58, 21.96], [-8.63, 18.28, 24.13], [-10.83, 13.75, 24.16], [2.02, 3.09, 26.31], [-0.05, 4.71, 26.23], [-0.27, 0.22, 28.23], [-11.06, 13.88, 28.53], [-0.01, 0.46, 7.34], [2.15, 7.85, 6.56], [-2.16, 3.03, 8.9], [0.0, 4.57, 9.03], [0.0, 6.12, 11.17], [2.16, 7.66, 11.13], [-2.16, 3.05, 13.32], [-4.32, 4.58, 13.32], [0.0, 6.11, 15.48], [2.16, 7.64, 15.48], [-2.16, 3.05, 17.64], [-4.32, 4.58, 17.64], [0.0, 6.11, 19.8], [2.16, 7.64, 19.8], [-2.16, 3.05, 21.96], [-4.32, 4.58, 21.96], [0.01, 6.16, 24.06], [2.2, 7.62, 24.08], [-2.15, 3.12, 26.14], [-4.3, 4.55, 26.04], [0.22, 6.14, 28.47], [2.07, 8.09, 28.49], [-8.93, 15.32, 43.91], [-11.78, 13.04, 43.65], [-10.8, 10.46, 42.83], [2.0, 2.92, 41.71], [-9.96, 12.59, 41.17], [-8.51, 16.44, 40.78], [-7.44, 14.07, 38.8], [-10.31, 11.81, 38.49], [-8.44, 16.6, 37.85], [-9.48, 13.9, 36.68], [-11.93, 12.58, 36.04], [-7.02, 15.21, 35.72], [-9.39, 14.08, 33.7], [-12.23, 11.83, 33.33], [-6.93, 15.4, 32.8], [-11.37, 13.96, 31.53], [-10.37, 11.4, 30.79], [-8.87, 15.25, 30.62], [-5.47, 14.1, 43.91], [-8.33, 11.82, 43.65], [-7.35, 9.23, 42.83], [-7.51, 13.91, 41.71], [-6.5, 11.36, 41.17], [-9.38, 9.11, 40.78], [-3.98, 12.85, 38.8], [-6.85, 10.59, 38.49], [-9.31, 9.26, 37.85], [-6.02, 12.68, 36.68], [-8.48, 11.36, 36.04], [-7.89, 7.88, 35.72], [-5.94, 12.82, 33.72], [-8.78, 10.63, 33.33], [-7.81, 8.09, 32.78], [-7.94, 12.72, 31.64], [-6.99, 10.18, 30.69], [-5.54, 14.0, 30.78], [-6.34, 6.77, 43.91], [-4.87, 10.59, 43.65], [-3.89, 8.01, 42.83], [-4.05, 12.69, 41.71], [-3.04, 10.14, 41.17], [-5.92, 7.89, 40.78], [-4.85, 5.51, 38.8], [-3.4, 9.36, 38.49], [-5.85, 8.04, 37.85], [-2.56, 11.46, 36.68], [-5.02, 10.14, 36.04], [-4.43, 6.66, 35.72], [-2.52, 11.64, 33.74], [-5.37, 9.4, 33.3], [-4.35, 6.82, 32.75], [-4.52, 11.44, 31.54], [-3.49, 8.91, 30.78], [-6.41, 6.68, 30.84], [-2.88, 5.55, 43.91], [-1.42, 9.37, 43.65], [-0.44, 6.79, 42.83], [-4.92, 5.36, 41.71], [0.41, 8.92, 41.17], [-2.46, 6.67, 40.78], [-1.39, 4.29, 38.8], [0.06, 8.14, 38.49], [-2.39, 6.82, 37.85], [-3.43, 4.13, 36.68], [-1.57, 8.91, 36.04], [-0.98, 5.43, 35.72], [-3.37, 4.25, 33.72], [-1.95, 8.14, 33.39], [-0.96, 5.57, 32.76], [-1.11, 10.24, 31.71], [-0.14, 7.71, 31.05], [-3.11, 5.27, 30.64], [0.58, 4.32, 43.91], [2.04, 8.15, 43.65], [3.02, 5.57, 42.83], [-1.46, 4.14, 41.71], [-0.45, 1.59, 41.17], [0.99, 5.44, 40.78], [2.06, 3.07, 38.8], [3.52, 6.92, 38.49], [1.06, 5.6, 37.85], [0.03, 2.9, 36.68], [1.89, 7.69, 36.04], [2.48, 4.21, 35.72], [0.08, 3.04, 33.65], [1.57, 6.9, 33.34], [2.58, 4.37, 32.72], [-1.94, 2.84, 31.5], [3.5, 6.36, 30.84], [0.48, 4.3, 30.6]], "largest_force_eV_per_A": 0.051}, "notes_on_the_results": {"warnings": ["NbSb₂ has few states at its Fermi level, which its faces, strain or doping can therefore move, and it's calculated without spin–orbit coupling."]}, "run_times": ["structure search with the learned potential PET-MAD and D3 (200 atoms): 256 s on 16 vCPUs (AMD EPYC).", "r²SCAN+rVV10 potentials and edges of a bulk crystal in our DFT code (2 atoms): 4 s on 16 vCPUs (AMD EPYC).", "HSE06 band edges of a bulk crystal in our DFT code (2 atoms): 8 s on 16 vCPUs (AMD EPYC).", "r²SCAN+rVV10 relaxation of a slab in our DFT code, 3 runs (90 to 200 atoms): 203 to 1,786 s each on 16 vCPUs (AMD EPYC).", "r²SCAN+rVV10 single point of a slab in our DFT code (200 atoms): 272 s on 60 vCPUs (AMD EPYC).", "r²SCAN+rVV10 single point of a slab in our DFT code, 2 runs (90 to 110 atoms): 132 to 221 s each on 16 vCPUs (AMD EPYC)."]}